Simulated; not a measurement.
{"property": "nucleation of a metal on a surface: a small cluster, flat against heaped", "metal": "Al", "atoms": 2, "substrate": "bare tetragonal W₂N(001), of the β-Mo₂N type", "series": ["Al clusters on bare tetragonal W₂N(001), of the β-Mo₂N type, by the number of atoms", "Clusters of 2 atoms on bare tetragonal W₂N(001), of the β-Mo₂N type, by the metal", "Clusters of 2 Al atoms, by the substrate"], "slab": "The slab was cut from the bulk crystal, with 4 atomic layers. The lowest 2 are held at the bulk's places. Its cell has 96 atoms. This ordered crystal is a model of the cubic phase, whose N atoms are disordered. So a structure in which the slab's atoms have moved far can count some of that gain as binding.", "method": "Plane-wave PAW DFT, with a dipole correction, a 3×3 k-mesh and 0.15 eV of Gaussian smearing, from which the energies are extrapolated to none. PBEsol (cutoff 510 eV) chose the structures. r²SCAN+rVV10 (510 eV) and RPBE (510 eV) relaxed those again wherever they give a value, with no wider search. All are on r²SCAN+rVV10's lattice. In the DFT code each final energy had a search for lower electronic states with collinear spins, which doesn't try every magnetic order. There is no spin–orbit, zero-point or thermal term, and no vibrations were calculated. The free atom is in each method's lowest state, which needn't be the real atom's.", "search": "The learned potentials PET-MAD-S v1.6.0 and PET-OMat-S v1.0.0 (with D3) and a third one relaxed 350 random, grown and altered starts, and any that split or came within 4.3 Å of its periodic image was dropped. PBEsol at 450 eV on a 2×2 k-mesh shifted off Γ began to relax 3 of their low structures, and went on with 1, of which 1 had the full settings. A potential also chose some of the relaxations' steps, but every structure here ends on DFT's own forces (at most 0.06 eV/Å, or 0.08 in the other relaxed methods).", "definitions": "A cluster is heaped if an atom sits on top of others, or stands over 1.2 Å above one and clearly further from the slab, so an upright one counts. Any other is called flat, and can be tilted, puckered or even three-dimensional. Either may be a saddle. One under which a bond of the slab has parted counts apart, as reacted. Reactions, alloying and defects weren't searched for. But for their difference, the energies are of the lower of flat and heaped, and a positive binding is a gain.", "known_errors": "This method missed our own marks against measurements. In r²SCAN+rVV10, dimers' binding on metals had a median error of 47% (0.09 eV; always guessing the measured median gives 34%), too strong in 6 of 14, with the right sign in 10 of 11 changes over 0.1 eV. Lone atoms' binding, nearly all on metals, had a median error of 26% (0.53 eV; always guessing the measured median gives 15%), too strong in 21 of 26, with the right sign in 48 of 62 changes over 0.1 eV. Whether the flat cluster of six is the lower gave the observed wetting in 50 of 59 pairs, and wrongly said 'wets' in 9 and 'does not wet' in 0, while guessing that metals alone are wetted gets 50. No nitride, silica or passivated face was among these. A search of twice the effort from another seed, on 25 random pairs of this sort, ended over 0.1 eV lower for 8 of 129 structures and as much higher for 1 (by at most 1.2 eV, or 11% of that one's binding against free atoms). It found 6 forms that the first hadn't, and missed 3. With a denser mesh (and a metal one layer thicker) or a wider sheet, the binding per atom of 12 clusters of four against free atoms moved by at most 0.09 eV (2%). Heaped less flat moved by at most 0.11 eV (10% of its mean size), but for one case whose new search missed the lowest heap, by 2.0 eV.", "doubts": ["Some of these results are doubtful; see the notes after them."], "energies_eV": {"binding per atom, against lone adatoms": {"PBEsol": -0.12, "r²SCAN+rVV10": -0.06, "RPBE": -0.09}, "binding of the last atom, against a lone adatom": {"PBEsol": -0.25, "r²SCAN+rVV10": -0.13, "RPBE": -0.19}, "energy per atom over the bulk metal": {"PBEsol": -0.57, "r²SCAN+rVV10": -0.7, "RPBE": -0.38}, "binding per atom, against free atoms": {"PBEsol": 4.38, "r²SCAN+rVV10": 4.44, "RPBE": 3.54}}, "agreement_on_the_sign": {"binding per atom, against lone adatoms": "all 3 methods agree"}, "forms_not_found": {"heaped": "The potentials' search gave no heaped structure, so DFT tried none."}, "structures_in_PBEsol": {"surface_cell_ang": [[12.1, 0.0], [0.0, 12.1]], "flat": {"shape": "a line", "raised_atoms": 0, "distances_between_neighbours_ang": [2.89], "each_atom's_nearest_in_the_slab_ang": ["W 2.65, W 2.66, W 2.69, W 2.74", "N 1.95"], "heights_over_the_clean_slab's_highest_atom_but_H_ang": [1.36, 1.57], "largest_move_of_a_slab_atom_but_H_ang": 0.39, "bader_charge_e": 1.41, "atoms'_Hirshfeld_moments_muB": [0.0, 0.0], "moment_of_the_cell_muB": 0.0, "work_function_eV": 4.08, "binding_within_the_cluster_lifted_off_and_frozen_eV": 1.71, "binding_of_that_frozen_cluster_to_the_slab_eV": 7.05, "distance_to_its_periodic_image_ang": 9.2, "atoms_from_its_middle_ang": ["Al 0.00 -1.44 -0.10", "Al 0.00 1.44 0.10"], "nearest_slab_atoms_ang": ["N -0.02 1.48 -1.85", "W -1.67 -0.12 -1.67", "W 1.46 -3.01 -1.69", "W 1.51 -0.03 -1.82", "W -1.49 -3.05 -1.75", "W 1.56 3.07 -1.68", "W -1.52 2.97 -1.80", "W -0.07 -1.57 -3.46"]}}, "lone_adatom": {"binding_against_the_free_atom_eV": {"PBEsol": 4.51, "r²SCAN+rVV10": 4.51, "RPBE": 3.63}, "in_PBEsol": {"each_atom's_nearest_in_the_slab_ang": ["W 2.65, W 2.65, W 2.69, W 2.69"], "heights_over_the_clean_slab's_highest_atom_but_H_ang": [1.36], "largest_move_of_a_slab_atom_but_H_ang": 0.09, "bader_charge_e": 0.77, "atoms'_Hirshfeld_moments_muB": [0.0], "moment_of_the_cell_muB": 0.0, "work_function_eV": 4.12}}, "free_atom's_unpaired_electrons": {"PBEsol": 1.0, "r²SCAN+rVV10": 1.0, "RPBE": 1.0}, "bulk_metal_cohesive_energy_eV": {"PBEsol": 3.81, "r²SCAN+rVV10": 3.74, "RPBE": 3.16}, "clean_slab_in_PBEsol": {"work_function_eV": 4.0}, "notes_on_the_results": {"doubts": ["The clean slab is magnetic in r²SCAN+rVV10, which may be an artefact, and the energies there include whatever of that magnetism the metal quenches."]}, "run_times": ["relaxations with a learned potential, and not DFT, 5 runs (97 to 98 atoms): 1 to 18 s each on one shared H100.", "search for a cluster's structures on the learned potential PET-MAD-S v1.6.0, 2 runs (97 to 98 atoms): 179 to 336 s each on 8 vCPUs (Intel Xeon).", "search for a cluster's structures on the learned potential PET-OMat-S v1.0.0, 2 runs (97 to 98 atoms): 127 to 257 s each on 8 vCPUs (Intel Xeon).", "PBEsol points of a first look at a cluster, in the DFT code, 3 runs (97 to 98 atoms): 132 to 177 s each on 8 vCPUs (AMD EPYC, Intel Xeon).", "PBEsol points of a first look at a cluster (first steps chosen on PET-MAD-S v1.6.0, corrected to them), in the DFT code, 3 runs (97 to 98 atoms): 96 to 213 s each on 8 vCPUs (AMD EPYC, Intel Xeon).", "PBEsol points of a first look at a cluster (first steps chosen on PET-OMat-S v1.0.0, corrected to them), in the DFT code, 3 runs (97 to 98 atoms): 80 to 180 s each on 8 vCPUs (AMD EPYC, Intel Xeon).", "PBEsol points that relax a cluster (first steps chosen on PET-OMat-S v1.0.0, corrected to them), in the DFT code (98 atoms): 111 s on 8 vCPUs (Intel Xeon).", "PBEsol points that relax a cluster, with the search for lower states (first steps chosen on PET-OMat-S v1.0.0, corrected to them), in the DFT code, 2 runs (97 to 98 atoms): 322 to 348 s each on 32 vCPUs (Intel Xeon).", "r²SCAN+rVV10 points that relax a cluster, with the search for lower states (first steps chosen on PET-OMat-S v1.0.0, corrected to them), in the DFT code, 2 runs (97 to 98 atoms): 1,155 to 2,190 s each on 32 vCPUs (AMD EPYC, AMD EPYC 9755).", "RPBE points that relax a cluster, with the search for lower states (first steps chosen on PET-OMat-S v1.0.0, corrected to them), in the DFT code, 2 runs (97 to 98 atoms): 872 to 916 s each on 32 vCPUs (AMD EPYC 9755).", "PBEsol single points of a cluster lifted off its slab, with the search for lower states, in the DFT code (2 atoms): 53 s on 8 vCPUs (AMD EPYC 9755).", "r²SCAN+rVV10 relaxation of a clean slab (96 atoms): 3,989 s on 16 vCPUs (AMD EPYC).", "PBEsol relaxation of a clean slab, 2 runs (96 atoms): 215 to 788 s each on 16 vCPUs (AMD EPYC).", "test of whether clusters break a slab's bonds, on the learned potential PET-MAD-S v1.6.0 (100 atoms): 222 s on 4 vCPUs (AMD EPYC).", "test of whether clusters break a slab's bonds, on the learned potential PET-OMat-S v1.0.0 (100 atoms): 221 s on 4 vCPUs (AMD EPYC).", "drawing of a cluster's random starts, 14 runs (97 to 102 atoms): 1 to 5 s each on 4 vCPUs (AMD EPYC, Intel Xeon).", "PBEsol points that relax a cluster (first steps chosen on PET-MAD-S v1.6.0, corrected to them), in the DFT code (97 atoms): 173 s on 8 vCPUs (AMD EPYC).", "RPBE relaxation of a clean slab, 2 runs (96 atoms): 201 to 962 s each on 16 vCPUs (AMD EPYC).", "PBEsol single point of a clean slab, with the search for lower states, in the DFT code (96 atoms): 452 s on 16 vCPUs (AMD EPYC).", "PBEsol states of a free atom in the DFT code (1 atoms): 78 s on 8 vCPUs (AMD EPYC).", "PBEsol relaxation of a bulk metal in the DFT code (1 atoms): 6 s on 8 vCPUs (AMD EPYC).", "single point of the clean slab, with no result as it ran out of memory: 1,421 s on 16 vCPUs (AMD EPYC).", "r²SCAN+rVV10 single point of a clean slab, with the search for lower states, in the DFT code (96 atoms): 1,662 s on 32 vCPUs (AMD EPYC).", "r²SCAN+rVV10 states of a free atom in the DFT code (1 atoms): 249 s on 8 vCPUs (AMD EPYC).", "r²SCAN+rVV10 relaxation of a bulk metal in the DFT code (1 atoms): 8 s on 8 vCPUs (AMD EPYC).", "RPBE single point of a clean slab, with the search for lower states, in the DFT code (96 atoms): 807 s on 16 vCPUs (AMD EPYC).", "RPBE states of a free atom in the DFT code (1 atoms): 42 s on 8 vCPUs (AMD EPYC).", "RPBE relaxation of a bulk metal in the DFT code (1 atoms): 9 s on 8 vCPUs (AMD EPYC)."]}